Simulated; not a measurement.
{"material": "P-3m1 La₂O₃(0001) on R-3m BaSiF₆(11-20)", "family": "junctions of semiconductors and insulators", "design": {"substrate": "BaSiF6", "film": "La2O3", "fit": 1}, "method": "One abrupt interface between two stoichiometric slabs in vacuum, at 0 K, with the film strained to the substrate. Indices are on the axes of each space group's standard setting. Each crystal was relaxed beforehand in r²SCAN+rVV10 in VASP. The learned potential PET-MAD ranked its faces and endings, and with D3 chose the arrangement, and but for magnetic metals and some other magnets set the film's thinning and inner displacements and each slab's far face, which DFT holds as they are. r²SCAN+rVV10 in our DFT code (PAW, 480 eV, dipole correction) relaxed up to 6 Å on each side of the interface, and the same atoms of each slab alone, for up to three pairs of endings. The values are those of the pair with the highest work of separation less the cost of its two cuts, which is the potential's less what the bare slabs gain in DFT. Band edges are those of the unstrained bulk crystals in HSE06, plus any spin–orbit shift from r²SCAN in VASP, lined up by the atoms' potentials in each slab's middle, and followed to the interface along any field there.", "check_against_measurements": {"summary": "The valence offsets were compared with published measurements on 103 pairs, whatever face was measured, and the conduction offsets on 40, many of them derived from measured gaps. They were 0.91 and 0.93 eV off (root mean square). Half of the valence offsets were within 0.38 eV, but 19 missed by over 1 eV, and the worst by 3.9 eV. Sorted afterwards, those with a face that is said to be made neutral by a partly filled plane, or with a warning of a field, did no better than predicting no change, and those with a gap of over 6 eV were about 1.2 eV off. The work and the dipole are unchecked. About a fifth of the library was added after this comparison: most of its magnets, ordered alloys and semimetals, every crystal of over 24 atoms, and those with Pr, Nd or a noble gas.", "properties": {"valence offset": {"bar": "missed, with a mean error in a change of 0.92 eV, against a bar of 0.35 and 1.76 for predicting no change", "least_change_taken_as_resolved": "0.95 eV"}, "conduction offset": {"bar": "missed, with a mean error in a change of 0.70 eV, against a bar of 0.35 and 1.42 for predicting no change", "least_change_taken_as_resolved": "0.95 eV"}}}, "warnings": ["Nothing tests how far the two crystals would react in time, or whether this interface could be grown. Other faces, endings or oxygen contents can give very different values."], "caution": "Some of these results are doubtful; see the notes after them.", "substrate": {"formula": "BaSiF6", "space_group": "R-3m", "lattice_lengths_A": [7.131, 7.131, 6.939], "face": "(11-20)", "cells_in_the_ending": 1, "outer_planes_before_relaxing": "F₂, BaSiF₂ at 1.2 Å, F₂ at 2.4 Å", "on_the_relaxed_bare_face": "each element's outermost atom lies at a depth of 0.0 Å for F, 1.1 Å for Si and 1.3 Å for Ba", "hse06_gap_eV": 10.32, "r2scan_rvv10_gap_without_spin_orbit_coupling_eV": 8.84, "spin_orbit_coupling_included": true, "bare_ionisation_energy_eV": 10.5, "bare_electron_affinity_eV": 0.18}, "film": {"formula": "La2O3", "space_group": "P-3m1", "lattice_lengths_A": [3.924, 3.924, 6.077], "face": "(0001)", "cells_in_the_ending": 1, "outer_planes_before_relaxing": "O, La at 0.7 Å, O at 2.1 Å", "on_the_relaxed_bare_face": "each element's outermost atom lies at a depth of 0.0 Å for O and 0.7 Å for La", "note": "The lattice lengths are the unstrained crystal's, and the bare levels the strained film's.", "hse06_gap_eV": 5.27, "r2scan_rvv10_gap_without_spin_orbit_coupling_eV": 4.18, "spin_orbit_coupling_included": true, "bare_ionisation_energy_eV": 5.88, "bare_electron_affinity_eV": 0.61}, "fit": "6 cells of La₂O₃(0001) on 3 of BaSiF₆(11-20), with [1-100] along [0001], in 85.7 Å² and 234 atoms; the film is strained by +4.9% and +2.1% in the plane and −4.7% along its normal", "values": {"valence_offset_eV": 4.08, "conduction_offset_eV": -0.96, "work_of_separation_J_per_m2": 0.75, "shortest_distance_across_A": 2.49, "interface_dipole_eV": -0.53, "alignment": "straddling (type I), with the lower conduction edge in La₂O₃ and the higher valence edge in La₂O₃"}, "standard_errors": {}, "definitions": {"valence_offset_eV": "The film's valence edge less the substrate's.", "conduction_offset_eV": "The film's conduction edge less the substrate's.", "work_of_separation_J_per_m2": "The energy to part the interface into two relaxed slabs, with the film still strained.", "shortest_distance_across_A": "The shortest distance between an atom of the substrate and one of the film.", "interface_dipole_eV": "How far joining raises the film's levels against the substrate's, from where a common vacuum level puts them."}, "search": ["the learned potential PET-MAD, with D3's dispersion, relaxed 32 placings, and has a work of separation of 1.00 J/m² for this one", "BaSiF₆ ends, before relaxing and in one cell of its face, in F₂, BaSiF₂ at 1.2 Å, F₂ at 2.4 Å", "La₂O₃ ends, before relaxing and in one cell of its face, in O, La at 0.7 Å, O at 2.1 Å"], "other_endings": [], "bonding": "shortest distance across 2.49 Å (O–Ba, the film's atom first); contacts within 1.17 times their covalent radii and 0.7 Å of both atoms' shortest: O–Ba 3.5 per nm² at 2.49–2.71 Å, La–F 8.2 per nm² at 2.62–3.01 Å", "structure": {"cell_A": [[3.398, 6.049, 0.0], [-10.769, 6.049, 0.0], [0.0, 0.0, 51.2]], "symbols": "F F Ba Si F F F F F F Ba Si F F F F F F Ba Si F F F F F F Ba Si F F F F F F Ba Si F F F F F F Ba Si F F F F F F Ba Si F F F F F F Ba Si F F F F F F Ba Si F F F F F F Ba Si F F F F F F Ba Si F F F F F F Ba Si F F F F F F Ba Si F F F F F F Ba Si F F F F F F Ba Si F F F F F F Ba Si F F F F F F Ba Si F F F F F F Ba Si F F F F O La O La O O La O La O O La O La O O La O La O O La O La O O La O La O O La O La O O La O La O O La O La O O La O La O O La O La O O La O La O O La O La O O La O La O O La O La O O La O La O O La O La O O La O La O", "substrate_atoms": 144, "positions_from_the_learned_potential_A": [[-2.64, 6.67, 6.7], [-9.46, 5.42, 6.71], [-5.38, 3.02, 7.99], [-8.41, 6.05, 7.84], [-7.62, 4.52, 7.86], [-4.47, 7.57, 7.86], [-9.45, 5.48, 9.08], [-2.63, 6.62, 9.07], [-3.26, 9.61, 10.33], [-5.43, 8.54, 10.33], [-6.05, 6.05, 11.47], [-4.35, 9.07, 11.53], [-3.64, 7.54, 11.52], [-5.05, 10.61, 11.52], [-5.43, 8.54, 12.71], [-3.26, 9.61, 12.71], [-2.6, 6.58, 13.9], [-9.49, 5.51, 13.9], [-1.99, 9.07, 15.08], [-8.41, 6.05, 15.08], [-7.7, 4.51, 15.08], [-4.39, 7.59, 15.08], [-9.49, 5.51, 16.27], [-2.6, 6.58, 16.27], [-3.26, 9.61, 17.46], [-5.43, 8.54, 17.46], [-6.05, 6.05, 18.65], [-4.35, 9.07, 18.65], [-3.64, 7.53, 18.65], [-5.05, 10.62, 18.65], [-5.43, 8.54, 19.84], [-3.26, 9.61, 19.84], [-2.6, 6.58, 21.03], [-9.49, 5.51, 21.03], [-5.38, 3.04, 22.14], [-8.41, 6.04, 22.2], [-7.68, 4.51, 22.24], [-4.41, 7.62, 22.2], [-9.48, 5.48, 23.4], [-2.65, 6.66, 23.42], [-3.34, 9.46, 24.83], [-5.45, 8.33, 24.82], [-6.22, 5.91, 25.81], [-4.42, 8.9, 26.0], [-3.65, 7.4, 26.11], [-5.21, 10.42, 26.03], [-5.5, 8.34, 27.22], [-3.4, 9.53, 27.2], [-7.36, 6.67, 6.7], [-0.02, 5.42, 6.71], [-6.71, 9.07, 7.99], [1.04, 6.05, 7.84], [1.83, 4.52, 7.86], [-9.19, 7.57, 7.86], [-0.01, 5.48, 9.08], [-7.35, 6.62, 9.07], [-7.99, 9.61, 10.33], [0.62, 2.49, 10.33], [-7.37, 12.1, 11.47], [-9.07, 9.07, 11.53], [-8.37, 7.54, 11.52], [1.0, 4.56, 11.52], [0.61, 2.49, 12.71], [-7.98, 9.61, 12.71], [-7.32, 6.58, 13.9], [-0.05, 5.51, 13.9], [-6.71, 9.07, 15.08], [1.04, 6.05, 15.08], [1.74, 4.51, 15.08], [-9.11, 7.59, 15.08], [-0.05, 5.51, 16.27], [-7.32, 6.58, 16.27], [-7.98, 9.61, 17.46], [0.61, 2.49, 17.46], [-7.37, 12.1, 18.65], [-9.07, 9.07, 18.65], [-8.36, 7.53, 18.65], [0.99, 4.57, 18.65], [0.61, 2.49, 19.84], [-7.98, 9.61, 19.84], [-7.32, 6.58, 21.03], [-0.05, 5.51, 21.03], [-6.72, 9.07, 22.16], [1.03, 6.08, 22.2], [1.75, 4.55, 22.28], [-9.13, 7.57, 22.23], [-0.06, 5.56, 23.39], [-7.35, 6.59, 23.42], [-7.83, 9.7, 24.74], [0.76, 2.69, 24.54], [0.05, 0.14, 25.65], [1.75, 3.15, 25.81], [-8.37, 7.61, 25.86], [1.11, 4.73, 25.84], [0.54, 2.65, 26.88], [-8.05, 9.6, 27.14], [2.08, 6.67, 6.7], [-4.74, 5.42, 6.71], [-0.66, 3.02, 7.99], [-3.68, 6.05, 7.84], [-2.9, 4.52, 7.86], [0.25, 7.57, 7.86], [-4.73, 5.48, 9.08], [2.09, 6.62, 9.07], [-1.94, 3.56, 10.33], [-4.11, 2.49, 10.33], [-1.32, 6.05, 11.47], [-3.02, 3.02, 11.53], [-2.32, 1.49, 11.52], [-3.72, 4.56, 11.52], [-4.11, 2.49, 12.71], [-1.94, 3.56, 12.71], [2.12, 6.58, 13.9], [-4.77, 5.51, 13.9], [-0.66, 3.02, 15.08], [-3.69, 6.05, 15.08], [-2.98, 4.51, 15.08], [0.33, 7.59, 15.08], [-4.77, 5.51, 16.27], [2.12, 6.58, 16.27], [-1.94, 3.56, 17.46], [-4.11, 2.49, 17.46], [-1.32, 6.05, 18.65], [-3.02, 3.02, 18.65], [-2.32, 1.48, 18.65], [-3.73, 4.57, 18.65], [-4.11, 2.49, 19.84], [-1.94, 3.56, 19.84], [2.12, 6.58, 21.03], [-4.77, 5.51, 21.03], [-0.67, 3.06, 22.13], [-3.71, 6.08, 22.21], [-2.98, 4.54, 22.29], [0.31, 7.61, 22.16], [-4.82, 5.55, 23.4], [2.08, 6.68, 23.4], [-1.78, 3.58, 24.73], [-3.93, 2.54, 24.54], [-1.25, 6.15, 25.73], [-3.0, 3.15, 25.8], [-2.3, 1.6, 26.05], [-3.67, 4.69, 25.67], [-4.23, 2.71, 26.86], [-2.03, 3.73, 27.09], [-1.36, 0.91, 44.5], [-0.29, 7.05, 43.96], [0.86, 4.83, 42.48], [-1.43, 0.8, 41.09], [-0.37, 6.87, 40.48], [1.97, 6.84, 38.71], [-0.38, 6.87, 38.11], [0.84, 4.83, 36.7], [1.96, 6.83, 35.29], [-0.39, 6.85, 34.69], [-1.33, 0.81, 32.92], [-0.4, 6.81, 32.26], [0.98, 5.29, 30.81], [1.52, 6.78, 29.18], [-0.81, 6.44, 28.34], [-4.95, 2.93, 44.5], [-3.88, 9.07, 43.96], [-2.73, 6.84, 42.48], [-5.02, 2.82, 41.09], [-3.96, 8.89, 40.48], [-1.62, 8.86, 38.71], [-3.97, 8.89, 38.11], [-2.75, 6.84, 36.7], [-1.63, 8.84, 35.29], [-3.98, 8.87, 34.69], [-5.01, 2.82, 32.94], [-3.88, 8.97, 32.27], [-2.45, 6.5, 30.87], [-1.78, 8.59, 29.25], [-4.13, 8.7, 29.83], [-1.46, 4.94, 44.5], [-3.79, 5.04, 43.96], [-2.63, 2.81, 42.48], [-1.52, 4.84, 41.09], [-3.87, 4.85, 40.48], [-1.53, 4.83, 38.71], [-3.87, 4.86, 38.11], [-2.66, 2.81, 36.7], [-1.54, 4.81, 35.29], [-3.88, 4.84, 34.69], [-1.56, 4.67, 32.87], [-3.97, 4.9, 32.32], [-3.24, 2.41, 30.5], [-1.86, 4.7, 29.47], [-4.16, 4.79, 28.98], [-8.54, 4.94, 44.5], [-7.47, 11.09, 43.96], [-6.32, 8.86, 42.48], [-8.61, 4.84, 41.09], [-7.55, 10.9, 40.48], [-5.21, 10.88, 38.71], [-7.56, 10.91, 38.11], [-6.34, 8.86, 36.7], [-5.22, 10.86, 35.29], [-7.57, 10.88, 34.69], [-5.29, 10.74, 32.97], [-7.64, 10.87, 32.23], [-7.1, 8.62, 30.35], [-5.52, 10.56, 29.09], [-10.55, 6.11, 28.21], [-5.05, 6.96, 44.5], [-7.38, 7.05, 43.96], [-6.22, 4.83, 42.48], [-5.11, 6.85, 41.09], [-7.46, 6.87, 40.48], [-5.12, 6.84, 38.71], [-7.46, 6.87, 38.11], [-6.25, 4.83, 36.7], [-5.13, 6.83, 35.29], [-7.47, 6.85, 34.69], [-5.07, 6.95, 32.88], [-7.54, 6.76, 32.3], [-6.18, 5.06, 31.18], [-5.42, 6.63, 29.54], [-7.4, 6.17, 28.38], [-8.64, 8.98, 44.5], [-0.2, 3.02, 43.96], [-9.81, 6.84, 42.48], [-8.7, 8.87, 41.09], [-0.28, 2.84, 40.48], [-8.71, 8.86, 38.71], [-0.28, 2.84, 38.11], [-9.84, 6.84, 36.7], [-8.72, 8.84, 35.29], [-0.29, 2.82, 34.69], [-8.77, 8.84, 32.91], [-0.27, 2.81, 32.27], [-9.38, 6.2, 30.75], [-9.05, 7.94, 29.12], [-0.46, 2.59, 29.85]], "relaxed_positions_A": [[-2.64, 6.67, 6.7], [-9.46, 5.42, 6.71], [-5.38, 3.02, 7.99], [-8.41, 6.05, 7.84], [-7.62, 4.52, 7.86], [-4.47, 7.57, 7.86], [-9.45, 5.48, 9.08], [-2.63, 6.62, 9.07], [-3.26, 9.61, 10.33], [-5.43, 8.54, 10.33], [-6.05, 6.05, 11.47], [-4.35, 9.07, 11.53], [-3.64, 7.54, 11.52], [-5.05, 10.61, 11.52], [-5.43, 8.54, 12.71], [-3.26, 9.61, 12.71], [-2.6, 6.58, 13.9], [-9.49, 5.51, 13.9], [-1.99, 9.07, 15.08], [-8.41, 6.05, 15.08], [-7.7, 4.51, 15.08], [-4.39, 7.59, 15.08], [-9.49, 5.51, 16.27], [-2.6, 6.58, 16.27], [-3.26, 9.61, 17.46], [-5.43, 8.54, 17.46], [-6.05, 6.05, 18.65], [-4.35, 9.07, 18.65], [-3.64, 7.53, 18.65], [-5.05, 10.62, 18.65], [-5.43, 8.54, 19.84], [-3.26, 9.61, 19.84], [-2.6, 6.58, 21.03], [-9.49, 5.51, 21.03], [-5.38, 3.04, 22.23], [-8.41, 6.05, 22.21], [-7.69, 4.51, 22.22], [-4.41, 7.62, 22.18], [-9.49, 5.49, 23.39], [-2.64, 6.64, 23.41], [-3.32, 9.48, 24.79], [-5.44, 8.35, 24.77], [-6.2, 5.94, 25.96], [-4.41, 8.93, 25.96], [-3.65, 7.42, 26.07], [-5.18, 10.45, 25.96], [-5.5, 8.39, 27.16], [-3.38, 9.55, 27.16], [-7.36, 6.67, 6.7], [-0.02, 5.42, 6.71], [-6.71, 9.07, 7.99], [1.04, 6.05, 7.84], [1.83, 4.52, 7.86], [-9.19, 7.57, 7.86], [-0.01, 5.48, 9.08], [-7.35, 6.62, 9.07], [-7.99, 9.61, 10.33], [0.62, 2.49, 10.33], [-7.37, 12.1, 11.47], [-9.07, 9.07, 11.53], [-8.37, 7.54, 11.52], [1.0, 4.56, 11.52], [0.61, 2.49, 12.71], [-7.98, 9.61, 12.71], [-7.32, 6.58, 13.9], [-0.05, 5.51, 13.9], [-6.71, 9.07, 15.08], [1.04, 6.05, 15.08], [1.74, 4.51, 15.08], [-9.11, 7.59, 15.08], [-0.05, 5.51, 16.27], [-7.32, 6.58, 16.27], [-7.98, 9.61, 17.46], [0.61, 2.49, 17.46], [-7.37, 12.1, 18.65], [-9.07, 9.07, 18.65], [-8.36, 7.53, 18.65], [0.99, 4.57, 18.65], [0.61, 2.49, 19.84], [-7.98, 9.61, 19.84], [-7.32, 6.58, 21.03], [-0.05, 5.51, 21.03], [-6.71, 9.06, 22.24], [1.03, 6.08, 22.21], [1.75, 4.55, 22.26], [-9.12, 7.58, 22.21], [-0.07, 5.56, 23.38], [-7.34, 6.58, 23.41], [-7.84, 9.69, 24.69], [0.74, 2.66, 24.5], [0.05, 0.11, 25.73], [1.74, 3.13, 25.77], [-8.37, 7.6, 25.81], [1.09, 4.7, 25.79], [0.54, 2.63, 26.85], [-8.06, 9.59, 27.08], [2.08, 6.67, 6.7], [-4.74, 5.42, 6.71], [-0.66, 3.02, 7.99], [-3.68, 6.05, 7.84], [-2.9, 4.52, 7.86], [0.25, 7.57, 7.86], [-4.73, 5.48, 9.08], [2.09, 6.62, 9.07], [-1.94, 3.56, 10.33], [-4.11, 2.49, 10.33], [-1.32, 6.05, 11.47], [-3.02, 3.02, 11.53], [-2.32, 1.49, 11.52], [-3.72, 4.56, 11.52], [-4.11, 2.49, 12.71], [-1.94, 3.56, 12.71], [2.12, 6.58, 13.9], [-4.77, 5.51, 13.9], [-0.66, 3.02, 15.08], [-3.69, 6.05, 15.08], [-2.98, 4.51, 15.08], [0.33, 7.59, 15.08], [-4.77, 5.51, 16.27], [2.12, 6.58, 16.27], [-1.94, 3.56, 17.46], [-4.11, 2.49, 17.46], [-1.32, 6.05, 18.65], [-3.02, 3.02, 18.65], [-2.32, 1.48, 18.65], [-3.73, 4.57, 18.65], [-4.11, 2.49, 19.84], [-1.94, 3.56, 19.84], [2.12, 6.58, 21.03], [-4.77, 5.51, 21.03], [-0.67, 3.06, 22.21], [-3.7, 6.07, 22.22], [-2.98, 4.54, 22.27], [0.31, 7.61, 22.15], [-4.81, 5.56, 23.38], [2.08, 6.67, 23.4], [-1.77, 3.58, 24.72], [-3.92, 2.53, 24.53], [-1.25, 6.15, 25.8], [-2.99, 3.15, 25.8], [-2.29, 1.61, 26.04], [-3.67, 4.68, 25.64], [-4.23, 2.71, 26.84], [-2.03, 3.74, 27.08], [-1.38, 0.89, 44.51], [-0.31, 7.03, 43.98], [0.84, 4.8, 42.5], [-1.45, 0.78, 41.11], [-0.39, 6.85, 40.49], [1.95, 6.82, 38.73], [-0.4, 6.85, 38.13], [0.82, 4.8, 36.72], [1.94, 6.8, 35.31], [-0.41, 6.83, 34.71], [-1.37, 0.79, 32.9], [-0.43, 6.8, 32.28], [0.91, 5.26, 30.79], [1.53, 6.79, 29.22], [-0.79, 6.45, 28.34], [-4.97, 2.9, 44.51], [-3.9, 9.04, 43.98], [-2.75, 6.82, 42.5], [-5.04, 2.8, 41.11], [-3.98, 8.86, 40.49], [-1.64, 8.83, 38.73], [-3.99, 8.86, 38.13], [-2.77, 6.82, 36.72], [-1.65, 8.82, 35.31], [-4.0, 8.84, 34.71], [-5.04, 2.79, 32.94], [-3.9, 8.93, 32.28], [-2.49, 6.55, 30.86], [-1.78, 8.64, 29.28], [-4.13, 8.7, 29.78], [-1.48, 4.92, 44.51], [-3.81, 5.01, 43.98], [-2.65, 2.79, 42.5], [-1.54, 4.81, 41.11], [-3.89, 4.83, 40.49], [-1.55, 4.8, 38.73], [-3.89, 4.83, 38.13], [-2.68, 2.79, 36.72], [-1.56, 4.78, 35.31], [-3.9, 4.81, 34.71], [-1.57, 4.66, 32.84], [-3.98, 4.85, 32.33], [-3.23, 2.47, 30.52], [-1.84, 4.72, 29.51], [-4.15, 4.82, 28.92], [-8.56, 4.92, 44.51], [-7.49, 11.06, 43.98], [-6.34, 8.83, 42.5], [-8.63, 4.81, 41.11], [-7.57, 10.88, 40.49], [-5.23, 10.85, 38.73], [-7.58, 10.88, 38.13], [-6.36, 8.84, 36.72], [-5.24, 10.83, 35.31], [-7.59, 10.86, 34.71], [-5.3, 10.73, 32.95], [-7.65, 10.84, 32.25], [-7.08, 8.73, 30.33], [-5.52, 10.56, 29.16], [-10.56, 6.09, 28.21], [-5.07, 6.94, 44.51], [-7.4, 7.03, 43.98], [-6.24, 4.8, 42.5], [-5.13, 6.83, 41.11], [-7.48, 6.85, 40.49], [-5.14, 6.82, 38.73], [-7.48, 6.85, 38.13], [-6.27, 4.8, 36.72], [-5.15, 6.8, 35.31], [-7.49, 6.83, 34.71], [-5.11, 6.91, 32.83], [-7.56, 6.73, 32.32], [-6.21, 4.96, 31.15], [-5.39, 6.63, 29.6], [-7.38, 6.21, 28.38], [-8.66, 8.95, 44.51], [-0.22, 3.0, 43.98], [-9.83, 6.82, 42.5], [-8.72, 8.85, 41.11], [-0.3, 2.81, 40.49], [-8.73, 8.83, 38.73], [-0.3, 2.82, 38.13], [-9.86, 6.82, 36.72], [-8.74, 8.82, 35.31], [-0.31, 2.79, 34.71], [-8.78, 8.82, 32.9], [-0.28, 2.79, 32.29], [-9.4, 6.26, 30.76], [-9.04, 7.97, 29.13], [-0.45, 2.62, 29.82]], "largest_force_eV_per_A": 0.087}, "notes_on_the_results": {"warnings": ["In the slab of La₂O₃, the elements' potentials have shifted from the bulk's by amounts that differ by 0.26 eV, and their mean places its edges.", "The joined cell has rearranged, moving an atom of O in La₂O₃ by 1.5 Å, and another search could end elsewhere."]}, "run_times": ["structure search with the learned potential PET-MAD and D3 (234 atoms): 1,086 s on 16 vCPUs (AMD EPYC).", "r²SCAN+rVV10 potentials and edges of a bulk crystal in our DFT code, 2 runs (5 to 8 atoms): 6 to 7 s each on 16 vCPUs (AMD EPYC, Intel Xeon).", "HSE06 band edges of a bulk crystal in our DFT code, 2 runs (5 to 8 atoms): 7 to 8 s each on 16 vCPUs (AMD EPYC).", "r²SCAN+rVV10 relaxation of a slab in our DFT code, 3 runs (90 to 234 atoms): 74 to 2,689 s each on 16 vCPUs (Intel Xeon).", "r²SCAN+rVV10 single point of a slab in our DFT code, 3 runs (90 to 234 atoms): 116 to 287 s each on 16 vCPUs (Intel Xeon)."]}